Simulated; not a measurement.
{"material": "P4/mbm Hf₃Si₂(100) on P6₃mc InN(10-10)", "family": "metals on semiconductors and insulators", "design": {"substrate": "InN", "film": "Hf3Si2", "fit": 1}, "method": "One abrupt interface between two stoichiometric slabs in vacuum, at 0 K, with the film strained to the substrate. Indices are on the axes of each space group's standard setting. Each crystal was relaxed beforehand in r²SCAN+rVV10 in VASP. The learned potential PET-MAD ranked its faces and endings, and with D3 chose the arrangement, and but for magnetic metals and some other magnets set the film's thinning and inner displacements and each slab's far face, which DFT holds as they are. r²SCAN+rVV10 in our DFT code (PAW, 480 eV, dipole correction) relaxed up to 6 Å on each side of the interface, and the same atoms of each slab alone, for up to three pairs of endings. The values are those of the pair with the highest work of separation less the cost of its two cuts, which is the potential's less what the bare slabs gain in DFT. Band edges are those of the unstrained bulk crystals in HSE06, plus any spin–orbit shift from r²SCAN in VASP, lined up by the atoms' potentials in each slab's middle, and followed to the interface along any field there.", "check_against_measurements": {"summary": "The barriers were compared with published measurements on 249 pairs, whatever face was measured and with a pair's two barriers related by its measured gap, and were 0.45 eV off for electrons and 0.53 for holes (root mean square), with the largest misses on wide gaps. Their differences between two substrates under one metal beat predicting none, though for electrons only narrowly without the gaps of over 5 eV, but those between two metals on one substrate didn't: they were 0.44 eV off against 0.38, though 70% of those measured at 0.2 eV or more had the right sign. The works were compared with those of 62 pairs, mostly from liquid drops on ceramics or glass and then raised by 28% (the median by which the solid metals' calculated surface energies exceed their liquids' measured surface tensions), and were 0.76 J/m² too high on average, most of all on nitrides, SiC and diamond, and their differences were worse than predicting none (1.04 against 0.54 J/m²). The dipole is unchecked. Where two metals' barriers were calculated to differ by 0.65 eV or more, the measured difference was typically a third of that, so a ranking of metals is the calculation's, and may not hold in real contacts. The 25 electron barriers that were calculated at 0.6 eV or less, with 1.5 eV or more for holes, were 0.5 eV too low on average. About a fifth of the library was added after this comparison: most of its magnets, ordered alloys and semimetals, every crystal of over 24 atoms, and those with Pr, Nd or a noble gas. Eleven electron barriers with those metals, seven of them Cr's, were then 0.77 eV off, or 0.43 without Cr on BN, which was 2.2 eV too low. Three more were stopped unfinished.", "properties": {"electron barrier": {"bar": "missed, with an error in a change of substrate of 0.63 eV, against a bar of 0.40 and 1.31 for predicting no change", "least_change_taken_as_resolved": "0.65 eV"}, "hole barrier": {"bar": "missed, with an error in a change of substrate of 0.80 eV, against a bar of 0.40 and 1.71 for predicting no change", "least_change_taken_as_resolved": "0.8 eV"}}, "failed": {"a barrier's change between two metals on one substrate": "an error of 0.44 eV, against a bar of 0.40 and 0.38 for predicting no change", "work of separation": "an error in a change of 1.04 J/m², against a bar of 0.45 and 0.54 for predicting no change"}}, "known_limit": "Against measurements of liquid metals on crystals with a gap, this method's works of separation did worse than predicting no change. They are those of ideal, clean faces, and can be many times the measured ones, above all on diamond, SiC and nitrides.", "warnings": ["Nothing tests how far the two crystals would react in time, or whether this interface could be grown. Other faces, endings or oxygen contents can give very different values."], "caution": "Some of these results are doubtful; see the notes after them.", "substrate": {"formula": "InN", "space_group": "P6_3mc", "lattice_lengths_A": [3.54, 3.54, 5.723], "face": "(10-10)", "cells_in_the_ending": 1, "outer_planes_before_relaxing": "InN, InN at 1.0 Å", "on_the_relaxed_bare_face": "each element's outermost atom lies at a depth of 0.0 Å for N and 0.3 Å for In", "hse06_gap_eV": 0.68, "r2scan_rvv10_gap_without_spin_orbit_coupling_eV": 0.04, "spin_orbit_coupling_included": true, "bare_ionisation_energy_eV": 5.89, "bare_electron_affinity_eV": 5.21}, "film": {"formula": "Hf3Si2", "space_group": "P4/mbm", "lattice_lengths_A": [6.986, 6.986, 3.644], "face": "(100)", "cells_in_the_ending": 1, "outer_planes_before_relaxing": "Hf, Si at 0.9 Å, Hf at 1.2 Å, Hf at 2.3 Å", "on_the_relaxed_bare_face": "each element's outermost atom lies at a depth of 0.0 Å for Hf and 0.8 Å for Si", "note": "The lattice lengths are the unstrained crystal's, and the bare levels the strained film's.", "bare_work_function_eV": 3.39}, "fit": "3 cells of Hf₃Si₂(100) on 4 of InN(10-10), with [010] along [1-210], in 81.0 Å² and 188 atoms; the film is strained by +4.7% and +1.4% in the plane and −1.5% along its normal", "values": {"electron_barrier_eV": -0.82, "hole_barrier_eV": 1.51, "work_of_separation_J_per_m2": 3.37, "shortest_distance_across_A": 2.01, "interface_dipole_eV": -0.99}, "standard_errors": {"work_of_separation_J_per_m2": 0.02, "electron_barrier_eV": 0.83, "hole_barrier_eV": 0.83, "interface_dipole_eV": 0.84}, "definitions": {"electron_barrier_eV": "The substrate's conduction edge less the Fermi level.", "hole_barrier_eV": "The Fermi level less the substrate's valence edge.", "work_of_separation_J_per_m2": "The energy to part the interface into two relaxed slabs, with the film still strained.", "shortest_distance_across_A": "The shortest distance between an atom of the substrate and one of the film.", "interface_dipole_eV": "How far joining raises the film's levels against the substrate's, from where a common vacuum level puts them.", "standard_errors": "Rough allowances for tied endings, a field in a slab, charge in r²SCAN's bands or a semimetal's gap on the k-mesh. They aren't statistical, and leave out the method's own error."}, "search": ["the learned potential PET-MAD, with D3's dispersion, relaxed 30 placings of 3 pairs of endings, and has a work of separation of 3.37 J/m² for this one", "InN ends, before relaxing and in one cell of its face, in InN, InN at 1.0 Å", "Hf₃Si₂ ends, before relaxing and in one cell of its face, in Hf, Si at 0.9 Å, Hf at 1.2 Å, Hf at 2.3 Å"], "other_endings": ["in the same DFT with Hf₃Si₂ ending in Hf, Si at 0.3 Å, Hf at 1.2 Å, Si at 2.1 Å, which ranks 0.07 J/m² behind: electron barrier −0.54 eV, hole barrier 1.23 eV, dipole −0.67 eV and work of separation 3.42 J/m², with a bare work function of 3.99 eV for Hf₃Si₂ and Hf–N nearest across (its joined cell's furthest atom, of N, moved 3.02 Å; less sure, for charge in r²SCAN's own bands, a negative barrier, a rearranged joined cell and the start of a reaction or of mixing)", "in the same DFT with Hf₃Si₂ ending in Si, Hf at 0.3 Å, Hf at 1.4 Å, Si at 1.8 Å, which ranks 1.21 J/m² behind: electron barrier −0.75 eV, hole barrier 1.44 eV, dipole −0.25 eV and work of separation 2.18 J/m², with a bare work function of 4.20 eV for Hf₃Si₂ and Si–N nearest across (its joined cell's furthest atom, of Hf, moved 0.42 Å; less sure, for charge in r²SCAN's own bands and a negative barrier)", "another pair of endings ties with the first, in this ranking or in the potential's alone, so its values could have come first"], "bonding": "shortest distance across 2.01 Å (Hf–N, the film's atom first); contacts within 1.17 times their covalent radii and 0.7 Å of both atoms' shortest: Hf–N 12.3 per nm² at 2.01–2.29 Å, Si–In 4.9 per nm² at 2.60–2.79 Å, Hf–In 7.4 per nm² at 2.92–3.35 Å", "structure": {"cell_A": [[7.081, 0.0, 0.0], [0.0, 11.446, 0.0], [0.0, 0.0, 50.4]], "symbols": "In N In N In N In N In N In N In N In N In N In N In N In N In N In N In N In N In N In N In N In N In N In N In N In N In N In N In N In N In N In N In N In N In N In N In N In N In N In N In N In N In N In N In N In N In N In N In N In N In N In N In N In N In N In N In N In N In N In N In N In N In N In N In N In N Si Hf Hf Si Hf Si Hf Hf Si Hf Si Hf Hf Si Hf Si Hf Hf Si Hf Si Hf Hf Si Hf Si Hf Hf Si Hf Si Hf Hf Si Hf Si Hf Hf Si Hf Si Hf Hf Si Hf Si Hf Hf Si Hf Si Hf Hf Si Hf Si Hf Hf Si Hf", "substrate_atoms": 128, "positions_from_the_learned_potential_A": [[1.77, 11.27, 7.06], [1.77, 3.54, 6.77], [7.08, 2.88, 7.7], [7.08, 0.72, 7.79], [3.54, 11.44, 9.89], [3.54, 3.56, 9.82], [1.77, 2.89, 10.84], [1.77, 0.71, 10.85], [1.77, 0.01, 12.89], [1.77, 3.57, 12.89], [0.0, 2.87, 13.91], [0.0, 0.7, 13.91], [3.54, 0.01, 15.96], [3.54, 3.57, 15.96], [1.77, 2.87, 16.98], [1.77, 0.7, 16.98], [1.77, 0.01, 19.02], [1.77, 3.57, 19.02], [0.0, 2.87, 20.05], [0.0, 0.7, 20.05], [3.54, 0.01, 22.09], [3.54, 3.57, 22.09], [1.77, 2.87, 23.11], [1.77, 0.7, 23.11], [1.77, 11.42, 25.13], [1.77, 3.57, 25.19], [0.05, 2.86, 26.28], [0.04, 0.67, 26.24], [4.04, 0.15, 27.92], [3.52, 3.17, 28.3], [1.05, 4.5, 30.22], [1.98, 0.41, 29.02], [1.77, 5.55, 7.06], [1.77, 9.26, 6.77], [7.08, 8.6, 7.7], [7.08, 6.45, 7.79], [3.54, 5.71, 9.89], [3.54, 9.28, 9.82], [1.77, 8.61, 10.84], [1.77, 6.44, 10.85], [1.77, 5.73, 12.89], [1.77, 9.29, 12.89], [0.0, 8.6, 13.91], [0.0, 6.43, 13.91], [3.54, 5.73, 15.96], [3.54, 9.29, 15.96], [1.77, 8.6, 16.98], [1.77, 6.43, 16.98], [1.77, 5.73, 19.02], [1.77, 9.29, 19.02], [0.0, 8.6, 20.05], [0.0, 6.43, 20.05], [3.54, 5.73, 22.09], [3.54, 9.29, 22.09], [1.77, 8.6, 23.11], [1.77, 6.43, 23.11], [1.72, 5.73, 25.13], [1.77, 9.26, 25.2], [7.06, 8.59, 26.18], [7.01, 6.44, 26.13], [3.38, 5.32, 27.97], [3.5, 9.5, 28.36], [0.91, 8.28, 29.93], [1.75, 6.29, 29.11], [5.31, 11.27, 7.06], [5.31, 3.54, 6.77], [3.54, 2.88, 7.7], [3.54, 0.72, 7.79], [7.08, 11.44, 9.89], [7.08, 3.56, 9.82], [5.31, 2.89, 10.84], [5.31, 0.71, 10.85], [5.31, 0.01, 12.89], [5.31, 3.57, 12.89], [3.54, 2.87, 13.91], [3.54, 0.7, 13.91], [7.08, 0.01, 15.96], [7.08, 3.57, 15.96], [5.31, 2.87, 16.98], [5.31, 0.7, 16.98], [5.31, 0.01, 19.02], [5.31, 3.57, 19.02], [3.54, 2.87, 20.05], [3.54, 0.7, 20.05], [7.08, 0.01, 22.09], [7.08, 3.57, 22.09], [5.31, 2.87, 23.11], [5.31, 0.7, 23.11], [5.43, 11.41, 25.07], [5.36, 3.55, 25.21], [3.56, 2.8, 26.11], [3.61, 0.68, 25.96], [7.07, 11.36, 28.31], [0.02, 3.69, 28.33], [5.54, 2.72, 29.43], [3.48, 0.69, 31.23], [5.31, 5.55, 7.06], [5.31, 9.26, 6.77], [3.54, 8.6, 7.7], [3.54, 6.45, 7.79], [7.08, 5.71, 9.89], [7.08, 9.28, 9.82], [5.31, 8.61, 10.84], [5.31, 6.44, 10.85], [5.31, 5.73, 12.89], [5.31, 9.29, 12.89], [3.54, 8.6, 13.91], [3.54, 6.43, 13.91], [7.08, 5.73, 15.96], [7.08, 9.29, 15.96], [5.31, 8.6, 16.98], [5.31, 6.43, 16.98], [5.31, 5.73, 19.02], [5.31, 9.29, 19.02], [3.54, 8.6, 20.05], [3.54, 6.43, 20.05], [7.08, 5.73, 22.09], [7.08, 9.29, 22.09], [5.31, 8.6, 23.11], [5.31, 6.43, 23.11], [5.26, 5.71, 25.09], [5.27, 9.25, 25.2], [3.5, 8.61, 26.31], [3.51, 6.41, 26.17], [6.71, 5.82, 28.11], [6.92, 9.13, 28.25], [5.14, 8.59, 29.39], [4.88, 6.13, 29.4], [5.99, 10.32, 43.63], [0.74, 0.78, 43.21], [4.5, 0.78, 42.33], [2.34, 10.32, 42.07], [6.75, 10.32, 41.08], [4.08, 10.32, 40.31], [1.99, 0.78, 39.95], [5.51, 0.78, 38.89], [0.55, 10.32, 38.55], [3.21, 10.31, 37.7], [5.87, 10.31, 36.84], [0.9, 0.77, 36.5], [4.44, 0.79, 35.44], [2.32, 10.31, 35.12], [6.76, 10.33, 34.28], [4.12, 10.26, 33.49], [2.15, 0.75, 32.99], [5.39, 0.82, 32.02], [0.42, 10.42, 31.73], [2.87, 10.4, 30.28], [5.99, 2.69, 43.63], [0.74, 4.59, 43.21], [4.5, 4.59, 42.33], [2.34, 2.69, 42.07], [6.75, 2.69, 41.08], [4.08, 2.69, 40.31], [1.99, 4.59, 39.95], [5.51, 4.59, 38.89], [0.55, 2.69, 38.55], [3.21, 2.68, 37.7], [5.87, 2.68, 36.84], [0.9, 4.59, 36.5], [4.43, 4.6, 35.48], [2.34, 2.68, 35.11], [6.77, 2.71, 34.27], [4.15, 2.76, 33.47], [2.05, 4.55, 33.04], [5.54, 4.59, 32.06], [0.5, 2.49, 31.78], [2.62, 2.06, 29.92], [5.99, 6.5, 43.63], [0.74, 8.41, 43.21], [4.5, 8.41, 42.33], [2.34, 6.5, 42.07], [6.75, 6.5, 41.08], [4.08, 6.5, 40.31], [1.99, 8.41, 39.95], [5.51, 8.41, 38.89], [0.55, 6.51, 38.55], [3.21, 6.5, 37.7], [5.87, 6.5, 36.84], [0.9, 8.4, 36.5], [4.43, 8.39, 35.48], [2.32, 6.5, 35.08], [6.72, 6.45, 34.34], [4.08, 6.48, 33.35], [1.99, 8.45, 33.01], [5.56, 8.42, 32.26], [0.44, 6.5, 31.91], [3.27, 6.55, 30.64]], "relaxed_positions_A": [[1.77, 11.27, 7.06], [1.77, 3.54, 6.77], [7.08, 2.88, 7.7], [7.08, 0.72, 7.79], [3.54, 11.44, 9.89], [3.54, 3.56, 9.82], [1.77, 2.89, 10.84], [1.77, 0.71, 10.85], [1.77, 0.01, 12.89], [1.77, 3.57, 12.89], [0.0, 2.87, 13.91], [0.0, 0.7, 13.91], [3.54, 0.01, 15.96], [3.54, 3.57, 15.96], [1.77, 2.87, 16.98], [1.77, 0.7, 16.98], [1.77, 0.01, 19.02], [1.77, 3.57, 19.02], [0.0, 2.87, 20.05], [0.0, 0.7, 20.05], [3.54, 0.01, 22.09], [3.54, 3.57, 22.09], [1.77, 2.87, 23.11], [1.77, 0.7, 23.11], [1.78, 11.43, 25.15], [1.77, 3.57, 25.17], [0.05, 2.88, 26.3], [0.05, 0.69, 26.24], [4.0, 0.15, 27.96], [3.51, 3.23, 28.28], [1.07, 4.46, 30.18], [2.04, 0.46, 29.07], [1.77, 5.55, 7.06], [1.77, 9.26, 6.77], [7.08, 8.6, 7.7], [7.08, 6.45, 7.79], [3.54, 5.71, 9.89], [3.54, 9.28, 9.82], [1.77, 8.61, 10.84], [1.77, 6.44, 10.85], [1.77, 5.73, 12.89], [1.77, 9.29, 12.89], [0.0, 8.6, 13.91], [0.0, 6.43, 13.91], [3.54, 5.73, 15.96], [3.54, 9.29, 15.96], [1.77, 8.6, 16.98], [1.77, 6.43, 16.98], [1.77, 5.73, 19.02], [1.77, 9.29, 19.02], [0.0, 8.6, 20.05], [0.0, 6.43, 20.05], [3.54, 5.73, 22.09], [3.54, 9.29, 22.09], [1.77, 8.6, 23.11], [1.77, 6.43, 23.11], [1.72, 5.74, 25.14], [1.77, 9.26, 25.18], [7.07, 8.61, 26.19], [7.02, 6.46, 26.13], [3.41, 5.35, 27.93], [3.46, 9.5, 28.33], [0.93, 8.29, 29.95], [1.79, 6.3, 29.06], [5.31, 11.27, 7.06], [5.31, 3.54, 6.77], [3.54, 2.88, 7.7], [3.54, 0.72, 7.79], [7.08, 11.44, 9.89], [7.08, 3.56, 9.82], [5.31, 2.89, 10.84], [5.31, 0.71, 10.85], [5.31, 0.01, 12.89], [5.31, 3.57, 12.89], [3.54, 2.87, 13.91], [3.54, 0.7, 13.91], [7.08, 0.01, 15.96], [7.08, 3.57, 15.96], [5.31, 2.87, 16.98], [5.31, 0.7, 16.98], [5.31, 0.01, 19.02], [5.31, 3.57, 19.02], [3.54, 2.87, 20.05], [3.54, 0.7, 20.05], [7.08, 0.01, 22.09], [7.08, 3.57, 22.09], [5.31, 2.87, 23.11], [5.31, 0.7, 23.11], [5.43, 11.42, 25.1], [5.36, 3.55, 25.19], [3.56, 2.81, 26.14], [3.62, 0.69, 25.98], [7.15, 11.37, 28.32], [-0.05, 3.75, 28.29], [5.49, 2.79, 29.41], [3.46, 0.64, 31.32], [5.31, 5.55, 7.06], [5.31, 9.26, 6.77], [3.54, 8.6, 7.7], [3.54, 6.45, 7.79], [7.08, 5.71, 9.89], [7.08, 9.28, 9.82], [5.31, 8.61, 10.84], [5.31, 6.44, 10.85], [5.31, 5.73, 12.89], [5.31, 9.29, 12.89], [3.54, 8.6, 13.91], [3.54, 6.43, 13.91], [7.08, 5.73, 15.96], [7.08, 9.29, 15.96], [5.31, 8.6, 16.98], [5.31, 6.43, 16.98], [5.31, 5.73, 19.02], [5.31, 9.29, 19.02], [3.54, 8.6, 20.05], [3.54, 6.43, 20.05], [7.08, 5.73, 22.09], [7.08, 9.29, 22.09], [5.31, 8.6, 23.11], [5.31, 6.43, 23.11], [5.28, 5.71, 25.11], [5.27, 9.26, 25.19], [3.5, 8.62, 26.32], [3.52, 6.44, 26.12], [6.73, 5.88, 28.14], [6.94, 9.15, 28.26], [5.13, 8.64, 29.37], [4.89, 6.25, 29.32], [5.96, 10.29, 43.65], [0.71, 0.75, 43.23], [4.47, 0.75, 42.35], [2.31, 10.29, 42.08], [6.72, 10.29, 41.09], [4.05, 10.29, 40.32], [1.96, 0.75, 39.97], [5.48, 0.75, 38.91], [0.52, 10.29, 38.57], [3.18, 10.28, 37.72], [5.84, 10.28, 36.86], [0.87, 0.74, 36.52], [4.41, 0.75, 35.43], [2.29, 10.27, 35.13], [6.72, 10.34, 34.28], [4.1, 10.23, 33.47], [2.09, 0.73, 33.03], [5.41, 0.8, 32.02], [0.44, 10.39, 31.72], [2.87, 10.38, 30.37], [5.96, 2.66, 43.65], [0.71, 4.56, 43.23], [4.47, 4.56, 42.35], [2.31, 2.66, 42.08], [6.72, 2.66, 41.09], [4.05, 2.66, 40.32], [1.96, 4.56, 39.97], [5.48, 4.56, 38.91], [0.52, 2.66, 38.57], [3.18, 2.65, 37.72], [5.84, 2.65, 36.86], [0.87, 4.56, 36.52], [4.4, 4.56, 35.47], [2.3, 2.66, 35.13], [6.72, 2.67, 34.26], [4.11, 2.73, 33.47], [2.02, 4.53, 33.04], [5.53, 4.52, 32.07], [0.52, 2.48, 31.77], [2.72, 2.09, 30.03], [5.96, 6.47, 43.65], [0.71, 8.38, 43.23], [4.47, 8.38, 42.35], [2.31, 6.47, 42.08], [6.72, 6.47, 41.09], [4.05, 6.47, 40.32], [1.96, 8.38, 39.97], [5.48, 8.38, 38.91], [0.52, 6.48, 38.57], [3.18, 6.47, 37.72], [5.84, 6.47, 36.86], [0.87, 8.37, 36.52], [4.39, 8.37, 35.47], [2.29, 6.47, 35.09], [6.7, 6.41, 34.32], [4.05, 6.46, 33.33], [1.96, 8.41, 33.02], [5.58, 8.41, 32.25], [0.4, 6.45, 31.87], [3.27, 6.55, 30.57]], "largest_force_eV_per_A": 0.031}, "notes_on_the_results": {"warnings": ["r²SCAN all but closes InN's gap, so its edges are less sure.", "The Fermi level has reached r²SCAN's own conduction band, whose carriers hold it back, so the barriers are less sure. The edges are read just behind the relaxed atoms.", "A negative barrier's size isn't reliable, since the edges were corrected after the charge had settled, and the k-mesh misses the band's extremum. It means that there is little or no barrier, and that the other is about the gap.", "The joined cell has rearranged, moving an atom of N in InN by 2.8 Å, and another search could end elsewhere.", "The crystals have begun to react or mix, and the values include that. These atoms have lost at least half of their shortest bonds to their own crystal, and are bonded to the other: 1 N of InN (from In to Hf) and 1 Hf of Hf₃Si₂ (from Si to N)."]}, "run_times": ["structure search with the learned potential PET-MAD and D3 (188 atoms): 370 s on 16 vCPUs (Intel Xeon).", "r²SCAN+rVV10 potentials and edges of a bulk crystal in our DFT code (4 atoms): 4 s on 16 vCPUs (AMD EPYC).", "HSE06 band edges of a bulk crystal in our DFT code (4 atoms): 6 s on 16 vCPUs (AMD EPYC).", "r²SCAN+rVV10 relaxation of a slab in our DFT code, 7 runs (60 to 188 atoms): 77 to 1,489 s each on 16 vCPUs (AMD EPYC, Intel Xeon).", "r²SCAN+rVV10 single point of a slab in our DFT code, 3 runs (188 atoms): 433 to 884 s each on 60 vCPUs (AMD EPYC, Intel Xeon).", "r²SCAN+rVV10 single point of a slab in our DFT code, 4 runs (60 to 128 atoms): 122 to 322 s each on 16 vCPUs (Intel Xeon)."]}